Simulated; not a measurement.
{"material": "Pm-3m NbRh₃(110) on Pmc2₁ ScAlN₂(110) [wurtzite (10-10)]", "family": "metals on semiconductors and insulators", "design": {"substrate": "ScAlN2", "film": "NbRh3", "fit": 1}, "method": "One abrupt interface between two stoichiometric slabs in vacuum, at 0 K, with the film strained to the substrate. Indices are on the axes of each space group's standard setting. Each crystal was relaxed beforehand in r²SCAN+rVV10 in VASP. The learned potential PET-MAD ranked its faces and endings, and with D3 chose the arrangement, and but for magnetic metals and some other magnets set the film's thinning and inner displacements and each slab's far face, which DFT holds as they are. r²SCAN+rVV10 in our DFT code (PAW, 480 eV, dipole correction) relaxed up to 6 Å on each side of the interface, and the same atoms of each slab alone, for up to three pairs of endings. The values are those of the pair with the highest work of separation less the cost of its two cuts, which is the potential's less what the bare slabs gain in DFT. Band edges are those of the unstrained bulk crystals in HSE06, plus any spin–orbit shift from r²SCAN in VASP, lined up by the atoms' potentials in each slab's middle, and followed to the interface along any field there.", "check_against_measurements": {"summary": "The barriers were compared with published measurements on 249 pairs, whatever face was measured and with a pair's two barriers related by its measured gap, and were 0.45 eV off for electrons and 0.53 for holes (root mean square), with the largest misses on wide gaps. Their differences between two substrates under one metal beat predicting none, though for electrons only narrowly without the gaps of over 5 eV, but those between two metals on one substrate didn't: they were 0.44 eV off against 0.38, though 70% of those measured at 0.2 eV or more had the right sign. The works were compared with those of 62 pairs, mostly from liquid drops on ceramics or glass and then raised by 28% (the median by which the solid metals' calculated surface energies exceed their liquids' measured surface tensions), and were 0.76 J/m² too high on average, most of all on nitrides, SiC and diamond, and their differences were worse than predicting none (1.04 against 0.54 J/m²). The dipole is unchecked. Where two metals' barriers were calculated to differ by 0.65 eV or more, the measured difference was typically a third of that, so a ranking of metals is the calculation's, and may not hold in real contacts. The 25 electron barriers that were calculated at 0.6 eV or less, with 1.5 eV or more for holes, were 0.5 eV too low on average. About a fifth of the library was added after this comparison: most of its magnets, ordered alloys and semimetals, every crystal of over 24 atoms, and those with Pr, Nd or a noble gas. Eleven electron barriers with those metals, seven of them Cr's, were then 0.77 eV off, or 0.43 without Cr on BN, which was 2.2 eV too low. Three more were stopped unfinished.", "properties": {"electron barrier": {"bar": "missed, with an error in a change of substrate of 0.63 eV, against a bar of 0.40 and 1.31 for predicting no change", "least_change_taken_as_resolved": "0.65 eV"}, "hole barrier": {"bar": "missed, with an error in a change of substrate of 0.80 eV, against a bar of 0.40 and 1.71 for predicting no change", "least_change_taken_as_resolved": "0.8 eV"}}, "failed": {"a barrier's change between two metals on one substrate": "an error of 0.44 eV, against a bar of 0.40 and 0.38 for predicting no change", "work of separation": "an error in a change of 1.04 J/m², against a bar of 0.45 and 0.54 for predicting no change"}}, "known_limit": "Against measurements of liquid metals on crystals with a gap, this method's works of separation did worse than predicting no change. They are those of ideal, clean faces, and can be many times the measured ones, above all on diamond, SiC and nitrides.", "warnings": ["ScAlN₂ is a small ordered cell, which stands for a crystal whose mixed atoms are usually disordered. Its gap and band edges may differ from a random one's by a few tenths of an eV.", "Nothing tests how far the two crystals would react in time, or whether this interface could be grown. Other faces, endings or oxygen contents can give very different values."], "substrate": {"formula": "ScAlN2", "space_group": "Pmc2_1", "lattice_lengths_A": [3.322, 5.916, 4.934], "face": "(110)", "cells_in_the_ending": 1, "outer_planes_before_relaxing": "ScAlN₂, ScAlN₂ at 1.0 Å, ScAlN₂ at 3.0 Å", "on_the_relaxed_bare_face": "each element's outermost atom lies at a depth of 0.0 Å for Sc, 0.1 Å for N and 0.5 Å for Al", "hse06_gap_eV": 4.21, "r2scan_rvv10_gap_without_spin_orbit_coupling_eV": 3.37, "spin_orbit_coupling_included": false, "bare_ionisation_energy_eV": 5.17, "bare_electron_affinity_eV": 0.96}, "film": {"formula": "NbRh3", "space_group": "Pm-3m", "lattice_lengths_A": [3.86, 3.86, 3.86], "face": "(110)", "cells_in_the_ending": 1, "outer_planes_before_relaxing": "Rh₂, NbRh at 1.4 Å, Rh₂ at 2.7 Å", "on_the_relaxed_bare_face": "each element's outermost atom lies at a depth of 0.0 Å for Rh and 1.2 Å for Nb", "note": "The lattice lengths are the unstrained crystal's, and the bare levels the strained film's.", "bare_work_function_eV": 4.36}, "fit": "3 cells of NbRh₃(110) on 2 of ScAlN₂(110), with [1-11] along [1-10], in 66.9 Å² and 172 atoms; the film is strained by +4.4% and +1.5% in the plane and −1.6% along its normal", "values": {"electron_barrier_eV": 2.26, "hole_barrier_eV": 1.95, "work_of_separation_J_per_m2": 2.76, "shortest_distance_across_A": 2.05, "interface_dipole_eV": 1.13}, "standard_errors": {"work_of_separation_J_per_m2": 0.02, "electron_barrier_eV": 0.14, "hole_barrier_eV": 0.14, "interface_dipole_eV": 0.03, "shortest_distance_across_A": 0.03}, "definitions": {"electron_barrier_eV": "The substrate's conduction edge less the Fermi level.", "hole_barrier_eV": "The Fermi level less the substrate's valence edge.", "work_of_separation_J_per_m2": "The energy to part the interface into two relaxed slabs, with the film still strained.", "shortest_distance_across_A": "The shortest distance between an atom of the substrate and one of the film.", "interface_dipole_eV": "How far joining raises the film's levels against the substrate's, from where a common vacuum level puts them.", "standard_errors": "Rough allowances for tied endings, a field in a slab, charge in r²SCAN's bands or a semimetal's gap on the k-mesh. They aren't statistical, and leave out the method's own error."}, "search": ["the learned potential PET-MAD, with D3's dispersion, relaxed 64 placings of 3 pairs of endings, and has a work of separation of 3.01 J/m² for this one", "ScAlN₂ ends, before relaxing and in one cell of its face, in ScAlN₂, ScAlN₂ at 1.0 Å, ScAlN₂ at 3.0 Å", "NbRh₃ ends, before relaxing and in one cell of its face, in Rh₂, NbRh at 1.4 Å, Rh₂ at 2.7 Å", "ScAlN₂'s indices are on its ordered cell's axes, and its (110) is the (10-10) face of its parent wurtzite"], "other_endings": ["in the same DFT with NbRh₃ ending in NbRh, Rh₂ at 1.4 Å, NbRh at 2.7 Å, which ranks 0.03 J/m² behind: electron barrier 1.98 eV, hole barrier 2.23 eV, dipole +1.19 eV and work of separation 2.73 J/m², with a bare work function of 4.13 eV for NbRh₃ and Nb–N nearest across (its joined cell's furthest atom, of Nb, moved 0.36 Å)", "in the same DFT with NbRh₃ ending in Rh, NbRh at 1.4 Å, Rh₂ at 2.7 Å (the cut goes through a plane of Rh₂, and leaves it partly filled, with Rh), which ranks 0.27 J/m² behind: electron barrier 2.19 eV, hole barrier 2.02 eV, dipole +1.07 eV and work of separation 2.78 J/m², with a bare work function of 4.22 eV for NbRh₃ and Rh–N nearest across (its joined cell's furthest atom, of Rh, moved 3.05 Å; less sure, for a rearranged joined cell and a rearranged bare slab)", "another pair of endings ties with the first, in this ranking or in the potential's alone, so its values could have come first"], "bonding": "shortest distance across 2.05 Å (Rh–N, the film's atom first); contacts within 1.17 times their covalent radii and 0.7 Å of both atoms' shortest: Rh–N 6.0 per nm² at 2.05–2.12 Å, Rh–Al 6.0 per nm² at 2.50–2.63 Å, Rh–Sc 6.0 per nm² at 2.83–3.32 Å, Nb–Sc 1.5 per nm² at 3.14 Å", "structure": {"cell_A": [[0.0, 6.784, 0.0], [-9.868, 0.0, 0.0], [0.0, 0.0, 46.08]], "symbols": "N Sc Al N N Al Sc N N Sc Al N N Al Sc N N Sc Al N N Al Sc N N Sc Al N N Al Sc N N Sc Al N N Al Sc N N Sc Al N N Al Sc N N Sc Al N N Al Sc N N Sc Al N N Al Sc N N Sc Al N N Al Sc N N Sc Al N N Al Sc N N Sc Al N N Al Sc N N Sc Al N N Al Sc N N Sc Al N N Al Sc N N Sc Al N N Al Sc N Nb Rh Rh Rh Nb Rh Rh Rh Nb Rh Rh Rh Nb Rh Rh Rh Nb Rh Rh Rh Nb Rh Rh Rh Nb Rh Rh Rh Nb Rh Rh Rh Nb Rh Rh Rh Nb Rh Rh Rh Nb Rh Rh Rh Nb Rh Rh Rh Nb Rh Rh Rh Nb Rh Rh Rh Nb Rh Rh Rh", "substrate_atoms": 112, "positions_from_the_learned_potential_A": [[-0.44, 4.73, 7.18], [-2.42, 4.68, 7.02], [-2.27, 1.22, 7.5], [-0.53, 1.12, 7.13], [-3.0, 6.41, 7.95], [-4.9, 6.36, 7.98], [-0.01, 2.88, 8.01], [-2.77, 2.9, 8.11], [-0.33, 6.38, 9.95], [-2.48, 6.29, 9.98], [-2.37, 2.87, 10.03], [-0.5, 2.75, 10.04], [-2.96, 1.3, 10.84], [-4.86, 1.21, 10.91], [-0.01, 4.52, 10.95], [-2.78, 4.48, 11.0], [-0.31, 1.23, 12.81], [-2.47, 1.18, 12.84], [-2.38, 4.5, 12.88], [-0.5, 4.39, 12.94], [-2.96, 2.95, 13.75], [-4.84, 2.85, 13.81], [-0.0, 6.16, 13.85], [-2.77, 6.12, 13.88], [-0.31, 2.85, 15.71], [-2.47, 2.81, 15.73], [-2.38, 6.12, 15.78], [-0.5, 6.02, 15.84], [-2.96, 4.58, 16.65], [-4.84, 4.47, 16.7], [-0.0, 1.0, 16.75], [-2.77, 0.96, 16.77], [-0.31, 4.48, 18.61], [-2.47, 4.44, 18.63], [-2.38, 0.96, 18.68], [-0.5, 0.86, 18.73], [-2.96, 6.2, 19.54], [-4.84, 6.1, 19.6], [-0.0, 2.63, 19.65], [-2.77, 2.59, 19.67], [-0.31, 6.14, 21.49], [-2.47, 6.11, 21.53], [-2.39, 2.6, 21.56], [-0.5, 2.5, 21.63], [-2.97, 1.08, 22.49], [-4.84, 0.95, 22.49], [-9.86, 4.3, 22.46], [-2.79, 4.23, 22.49], [-0.35, 0.95, 24.38], [-2.52, 0.98, 24.52], [-2.4, 4.26, 24.37], [-0.54, 4.19, 24.42], [-3.0, 2.8, 25.37], [-4.86, 2.64, 25.17], [-0.01, 5.9, 25.42], [-2.82, 5.86, 25.24], [-5.37, 4.73, 7.18], [-7.35, 4.68, 7.02], [-7.2, 1.22, 7.5], [-5.46, 1.12, 7.13], [-7.93, 6.41, 7.95], [-9.83, 6.36, 7.98], [-4.94, 2.88, 8.01], [-7.7, 2.9, 8.11], [-5.26, 6.38, 9.95], [-7.41, 6.29, 9.98], [-7.3, 2.87, 10.03], [-5.43, 2.75, 10.04], [-7.9, 1.3, 10.84], [-9.79, 1.21, 10.91], [-4.94, 4.52, 10.95], [-7.71, 4.48, 11.0], [-5.24, 1.23, 12.81], [-7.4, 1.18, 12.84], [-7.31, 4.5, 12.88], [-5.43, 4.39, 12.94], [-7.9, 2.95, 13.75], [-9.78, 2.85, 13.81], [-4.94, 6.16, 13.85], [-7.71, 6.12, 13.88], [-5.24, 2.85, 15.71], [-7.4, 2.81, 15.73], [-7.31, 6.12, 15.78], [-5.43, 6.02, 15.84], [-7.9, 4.58, 16.65], [-9.78, 4.47, 16.7], [-4.94, 1.0, 16.75], [-7.71, 0.96, 16.77], [-5.24, 4.48, 18.61], [-7.4, 4.44, 18.63], [-7.31, 0.96, 18.68], [-5.43, 0.86, 18.73], [-7.9, 6.2, 19.54], [-9.78, 6.1, 19.6], [-4.94, 2.63, 19.65], [-7.71, 2.59, 19.67], [-5.24, 6.14, 21.49], [-7.4, 6.11, 21.53], [-7.31, 2.6, 21.56], [-5.43, 2.5, 21.64], [-7.9, 1.08, 22.5], [-9.77, 0.96, 22.48], [-4.94, 4.3, 22.48], [-7.71, 4.23, 22.5], [-5.24, 0.94, 24.43], [-7.41, 1.0, 24.53], [-7.33, 4.27, 24.38], [-5.46, 4.21, 24.46], [-7.97, 2.81, 25.37], [-9.81, 2.62, 25.12], [-4.91, 5.88, 25.55], [-7.78, 5.88, 25.22], [-3.03, 1.23, 38.97], [-4.67, 5.75, 39.06], [-3.86, 3.46, 37.96], [-5.49, 1.25, 37.96], [-4.68, 5.75, 36.54], [-3.03, 1.22, 36.52], [-5.5, 1.22, 35.2], [-3.85, 3.49, 35.2], [-3.03, 1.23, 33.85], [-4.67, 5.75, 33.85], [-3.85, 3.49, 32.51], [-5.5, 1.23, 32.51], [-4.68, 5.75, 31.14], [-3.03, 1.23, 31.17], [-5.5, 1.22, 29.84], [-3.85, 3.5, 29.86], [-3.06, 1.19, 28.43], [-4.73, 5.7, 28.48], [-3.71, 3.43, 27.24], [-5.53, 1.26, 27.24], [-6.32, 3.49, 38.97], [-7.96, 1.22, 39.06], [-7.15, 5.72, 37.96], [-8.78, 3.51, 37.96], [-7.97, 1.23, 36.54], [-6.32, 3.49, 36.52], [-8.79, 3.48, 35.2], [-7.14, 5.75, 35.2], [-6.32, 3.49, 33.85], [-7.96, 1.23, 33.85], [-7.14, 5.75, 32.51], [-8.79, 3.49, 32.51], [-7.97, 1.23, 31.14], [-6.31, 3.49, 31.17], [-8.76, 3.48, 29.86], [-7.14, 5.74, 29.85], [-6.29, 3.54, 28.42], [-7.97, 1.21, 28.53], [-7.27, 5.75, 27.19], [-8.7, 3.44, 27.24], [-9.61, 5.75, 38.97], [-1.39, 3.48, 39.06], [-0.57, 1.2, 37.96], [-2.2, 5.77, 37.96], [-1.39, 3.49, 36.54], [-9.61, 5.75, 36.52], [-2.21, 5.75, 35.2], [-0.56, 1.23, 35.2], [-9.61, 5.75, 33.85], [-1.38, 3.49, 33.85], [-0.56, 1.23, 32.51], [-2.21, 5.75, 32.51], [-1.39, 3.49, 31.13], [-9.61, 5.75, 31.19], [-2.23, 5.75, 29.85], [-0.57, 1.25, 29.84], [-9.62, 5.72, 28.53], [-1.31, 3.54, 28.51], [-0.61, 1.18, 27.25], [-2.25, 5.8, 27.21]], "relaxed_positions_A": [[-0.44, 4.73, 7.18], [-2.42, 4.68, 7.02], [-2.27, 1.22, 7.5], [-0.53, 1.12, 7.13], [-3.0, 6.41, 7.95], [-4.9, 6.36, 7.98], [-0.01, 2.88, 8.01], [-2.77, 2.9, 8.11], [-0.33, 6.38, 9.95], [-2.48, 6.29, 9.98], [-2.37, 2.87, 10.03], [-0.5, 2.75, 10.04], [-2.96, 1.3, 10.84], [-4.86, 1.21, 10.91], [-0.01, 4.52, 10.95], [-2.78, 4.48, 11.0], [-0.31, 1.23, 12.81], [-2.47, 1.18, 12.84], [-2.38, 4.5, 12.88], [-0.5, 4.39, 12.94], [-2.96, 2.95, 13.75], [-4.84, 2.85, 13.81], [-0.0, 6.16, 13.85], [-2.77, 6.12, 13.88], [-0.31, 2.85, 15.71], [-2.47, 2.81, 15.73], [-2.38, 6.12, 15.78], [-0.5, 6.02, 15.84], [-2.96, 4.58, 16.65], [-4.84, 4.47, 16.7], [-0.0, 1.0, 16.75], [-2.77, 0.96, 16.77], [-0.31, 4.48, 18.61], [-2.47, 4.44, 18.63], [-2.38, 0.96, 18.68], [-0.5, 0.86, 18.73], [-2.96, 6.2, 19.54], [-4.84, 6.1, 19.6], [-0.0, 2.63, 19.65], [-2.77, 2.59, 19.67], [-0.31, 6.13, 21.49], [-2.47, 6.1, 21.54], [-2.38, 2.59, 21.56], [-0.5, 2.49, 21.62], [-2.96, 1.07, 22.49], [-4.84, 0.95, 22.5], [-9.86, 4.28, 22.47], [-2.8, 4.22, 22.49], [-0.33, 0.94, 24.37], [-2.51, 0.97, 24.52], [-2.39, 4.24, 24.36], [-0.53, 4.15, 24.42], [-3.02, 2.8, 25.36], [-4.86, 2.62, 25.18], [-0.02, 5.88, 25.42], [-2.8, 5.84, 25.2], [-5.37, 4.73, 7.18], [-7.35, 4.68, 7.02], [-7.2, 1.22, 7.5], [-5.46, 1.12, 7.13], [-7.93, 6.41, 7.95], [-9.83, 6.36, 7.98], [-4.94, 2.88, 8.01], [-7.7, 2.9, 8.11], [-5.26, 6.38, 9.95], [-7.41, 6.29, 9.98], [-7.3, 2.87, 10.03], [-5.43, 2.75, 10.04], [-7.9, 1.3, 10.84], [-9.79, 1.21, 10.91], [-4.94, 4.52, 10.95], [-7.71, 4.48, 11.0], [-5.24, 1.23, 12.81], [-7.4, 1.18, 12.84], [-7.31, 4.5, 12.88], [-5.43, 4.39, 12.94], [-7.9, 2.95, 13.75], [-9.78, 2.85, 13.81], [-4.94, 6.16, 13.85], [-7.71, 6.12, 13.88], [-5.24, 2.85, 15.71], [-7.4, 2.81, 15.73], [-7.31, 6.12, 15.78], [-5.43, 6.02, 15.84], [-7.9, 4.58, 16.65], [-9.78, 4.47, 16.7], [-4.94, 1.0, 16.75], [-7.71, 0.96, 16.77], [-5.24, 4.48, 18.61], [-7.4, 4.44, 18.63], [-7.31, 0.96, 18.68], [-5.43, 0.86, 18.73], [-7.9, 6.2, 19.54], [-9.78, 6.1, 19.6], [-4.94, 2.63, 19.65], [-7.71, 2.59, 19.67], [-5.25, 6.13, 21.49], [-7.4, 6.1, 21.54], [-7.3, 2.59, 21.57], [-5.42, 2.5, 21.64], [-7.89, 1.07, 22.5], [-9.77, 0.95, 22.48], [-4.94, 4.3, 22.49], [-7.71, 4.22, 22.5], [-5.24, 0.92, 24.43], [-7.42, 0.98, 24.53], [-7.33, 4.26, 24.39], [-5.46, 4.2, 24.47], [-7.97, 2.81, 25.37], [-9.8, 2.59, 25.14], [-4.88, 5.87, 25.57], [-7.8, 5.86, 25.21], [-3.05, 1.24, 38.99], [-4.7, 5.76, 39.08], [-3.88, 3.47, 37.98], [-5.51, 1.26, 37.98], [-4.7, 5.76, 36.55], [-3.05, 1.24, 36.54], [-5.52, 1.23, 35.22], [-3.87, 3.5, 35.22], [-3.05, 1.24, 33.87], [-4.69, 5.76, 33.87], [-3.87, 3.5, 32.53], [-5.52, 1.24, 32.53], [-4.7, 5.76, 31.17], [-3.05, 1.25, 31.17], [-5.51, 1.24, 29.84], [-3.89, 3.51, 29.87], [-3.08, 1.21, 28.46], [-4.74, 5.71, 28.51], [-3.71, 3.42, 27.24], [-5.56, 1.27, 27.23], [-6.34, 3.5, 38.99], [-7.98, 1.23, 39.08], [-7.17, 5.73, 37.98], [-8.8, 3.52, 37.98], [-7.99, 1.24, 36.55], [-6.34, 3.5, 36.54], [-8.81, 3.5, 35.22], [-7.16, 5.76, 35.22], [-6.34, 3.5, 33.87], [-7.98, 1.24, 33.87], [-7.16, 5.76, 32.53], [-8.81, 3.5, 32.53], [-7.98, 1.24, 31.16], [-6.34, 3.5, 31.17], [-8.78, 3.51, 29.87], [-7.16, 5.75, 29.87], [-6.31, 3.55, 28.45], [-7.99, 1.23, 28.56], [-7.28, 5.78, 27.19], [-8.73, 3.45, 27.24], [-9.63, 5.76, 38.99], [-1.41, 3.5, 39.08], [-0.59, 1.21, 37.98], [-2.22, 5.78, 37.98], [-1.41, 3.5, 36.55], [-9.63, 5.76, 36.54], [-2.23, 5.76, 35.22], [-0.58, 1.24, 35.22], [-9.63, 5.76, 33.87], [-1.4, 3.5, 33.87], [-0.58, 1.24, 32.53], [-2.23, 5.76, 32.53], [-1.4, 3.51, 31.15], [-9.63, 5.77, 31.2], [-2.24, 5.77, 29.87], [-0.59, 1.25, 29.85], [-9.63, 5.73, 28.54], [-1.34, 3.56, 28.55], [-0.65, 1.21, 27.26], [-2.3, 5.84, 27.22]], "largest_force_eV_per_A": 0.045}, "run_times": ["structure search with the learned potential PET-MAD and D3 (172 atoms): 579 s on 16 vCPUs (AMD EPYC).", "r²SCAN+rVV10 potentials and edges of a bulk crystal in our DFT code (8 atoms): 4 s on 16 vCPUs (AMD EPYC).", "HSE06 band edges of a bulk crystal in our DFT code (8 atoms): 5 s on 16 vCPUs (AMD EPYC).", "r²SCAN+rVV10 relaxation of a slab in our DFT code, 7 runs (60 to 172 atoms): 71 to 1,072 s each on 16 vCPUs (Intel Xeon).", "r²SCAN+rVV10 single point of a slab in our DFT code, 3 runs (172 atoms): 424 to 569 s each on 60 vCPUs (AMD EPYC, Intel Xeon).", "r²SCAN+rVV10 single point of a slab in our DFT code, 4 runs (60 to 112 atoms): 109 to 178 s each on 16 vCPUs (Intel Xeon)."]}